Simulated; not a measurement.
{"material": "R-3m RbYS₂(10-14) on P6₃mc BeO(10-10)", "family": "junctions of semiconductors and insulators", "design": {"substrate": "BeO", "film": "RbYS2", "fit": 1}, "method": "One abrupt interface between two stoichiometric slabs in vacuum, at 0 K, with the film strained to the substrate. Indices are on the axes of each space group's standard setting. Each crystal was relaxed beforehand in r²SCAN+rVV10 in VASP. The learned potential PET-MAD ranked its faces and endings, and with D3 chose the arrangement, and but for magnetic metals and some other magnets set the film's thinning and inner displacements and each slab's far face, which DFT holds as they are. r²SCAN+rVV10 in our DFT code (PAW, 480 eV, dipole correction) relaxed up to 6 Å on each side of the interface, and the same atoms of each slab alone, for up to three pairs of endings. The values are those of the pair with the highest work of separation less the cost of its two cuts, which is the potential's less what the bare slabs gain in DFT. Band edges are those of the unstrained bulk crystals in HSE06, plus any spin–orbit shift from r²SCAN in VASP, lined up by the atoms' potentials in each slab's middle, and followed to the interface along any field there.", "check_against_measurements": {"summary": "The valence offsets were compared with published measurements on 103 pairs, whatever face was measured, and the conduction offsets on 40, many of them derived from measured gaps. They were 0.91 and 0.93 eV off (root mean square). Half of the valence offsets were within 0.38 eV, but 19 missed by over 1 eV, and the worst by 3.9 eV. Sorted afterwards, those with a face that is said to be made neutral by a partly filled plane, or with a warning of a field, did no better than predicting no change, and those with a gap of over 6 eV were about 1.2 eV off. The work and the dipole are unchecked. About a fifth of the library was added after this comparison: most of its magnets, ordered alloys and semimetals, every crystal of over 24 atoms, and those with Pr, Nd or a noble gas.", "properties": {"valence offset": {"bar": "missed, with a mean error in a change of 0.92 eV, against a bar of 0.35 and 1.76 for predicting no change", "least_change_taken_as_resolved": "0.95 eV"}, "conduction offset": {"bar": "missed, with a mean error in a change of 0.70 eV, against a bar of 0.35 and 1.42 for predicting no change", "least_change_taken_as_resolved": "0.95 eV"}}}, "known_limit": "Our DFT code often warns that a k-mesh, which is shifted off Γ, lacks the crystal's symmetry. For 107 bulk crystals with that warning, the HSE06 gaps were within 0.1 eV of VASP's. Its effect on the slabs is untested.", "warnings": ["Nothing tests how far the two crystals would react in time, or whether this interface could be grown. Other faces, endings or oxygen contents can give very different values."], "substrate": {"formula": "BeO", "space_group": "P6_3mc", "lattice_lengths_A": [2.689, 2.689, 4.366], "face": "(10-10)", "cells_in_the_ending": 1, "outer_planes_before_relaxing": "BeO, BeO at 0.8 Å, BeO at 2.3 Å", "on_the_relaxed_bare_face": "each element's outermost atom lies at a depth of 0.0 Å for O and 0.2 Å for Be", "hse06_gap_eV": 9.59, "r2scan_rvv10_gap_without_spin_orbit_coupling_eV": 8.51, "spin_orbit_coupling_included": false, "bare_ionisation_energy_eV": 8.47, "bare_electron_affinity_eV": -1.12}, "film": {"formula": "RbYS2", "space_group": "R-3m", "lattice_lengths_A": [4.047, 4.047, 22.85], "face": "(10-14)", "cells_in_the_ending": 1, "outer_planes_before_relaxing": "RbYS, S at 0.4 Å, RbYS at 3.1 Å", "on_the_relaxed_bare_face": "each element's outermost atom lies at a depth of 0.0 Å for Rb, 0.1 Å for S and 0.5 Å for Y", "note": "The lattice lengths are the unstrained crystal's, and the bare levels the strained film's.", "hse06_gap_eV": 3.22, "r2scan_rvv10_gap_without_spin_orbit_coupling_eV": 2.65, "spin_orbit_coupling_included": true, "bare_ionisation_energy_eV": 5.14, "bare_electron_affinity_eV": 1.92}, "fit": "2 cells of RbYS₂(10-14) on 6 of BeO(10-10), with [1-210] along [1-210], in 70.4 Å² and 224 atoms; the film is strained by −0.4% and −2.3% in the plane and +0.8% along its normal", "values": {"valence_offset_eV": 2.5, "conduction_offset_eV": -3.87, "work_of_separation_J_per_m2": 1.05, "shortest_distance_across_A": 2.28, "interface_dipole_eV": -0.83, "alignment": "straddling (type I), with the lower conduction edge in RbYS₂ and the higher valence edge in RbYS₂"}, "standard_errors": {}, "definitions": {"valence_offset_eV": "The film's valence edge less the substrate's.", "conduction_offset_eV": "The film's conduction edge less the substrate's.", "work_of_separation_J_per_m2": "The energy to part the interface into two relaxed slabs, with the film still strained.", "shortest_distance_across_A": "The shortest distance between an atom of the substrate and one of the film.", "interface_dipole_eV": "How far joining raises the film's levels against the substrate's, from where a common vacuum level puts them."}, "search": ["the learned potential PET-MAD, with D3's dispersion, relaxed 32 placings, and has a work of separation of 1.17 J/m² for this one", "BeO ends, before relaxing and in one cell of its face, in BeO, BeO at 0.8 Å, BeO at 2.3 Å", "RbYS₂ ends, before relaxing and in one cell of its face, in RbYS, S at 0.4 Å, RbYS at 3.1 Å"], "other_endings": [], "bonding": "shortest distance across 2.28 Å (S–Be, the film's atom first); contacts within 1.17 times their covalent radii and 0.7 Å of both atoms' shortest: S–Be 2.8 per nm² at 2.28 Å, Y–O 4.3 per nm² at 2.34–2.52 Å, Rb–O 4.3 per nm² at 2.65–2.83 Å, Y–Be 4.3 per nm² at 2.91–3.20 Å, Rb–Be 1.4 per nm² at 3.14 Å", "structure": {"cell_A": [[8.066, 0.0, 0.0], [0.0, 8.732, 0.0], [0.0, 0.0, 50.4]], "symbols": "Be O Be O Be O Be O Be O Be O Be O Be O Be O Be O Be O Be O Be O Be O Be O Be O Be O Be O Be O Be O Be O Be O Be O Be O Be O Be O Be O Be O Be O Be O Be O Be O Be O Be O Be O Be O Be O Be O Be O Be O Be O Be O Be O Be O Be O Be O Be O Be O Be O Be O Be O Be O Be O Be O Be O Be O Be O Be O Be O Be O Be O Be O Be O Be O Be O Be O Be O Be O Be O Be O Be O Be O Be O Be O Be O Be O Be O Be O Be O Be O Be O Be O Be O Be O S Rb Y S S Rb Y S S Rb Y S S Rb Y S S Rb Y S S Rb Y S S Rb Y S S Rb Y S S Rb Y S S Rb Y S S Rb Y S S Rb Y S S Rb Y S S Rb Y S", "substrate_atoms": 168, "positions_from_the_learned_potential_A": [[2.69, 4.23, 7.77], [2.69, 2.74, 7.55], [1.34, 2.2, 8.18], [1.34, 0.54, 8.25], [1.34, 4.35, 9.87], [1.34, 2.72, 9.84], [2.69, 2.19, 10.59], [2.69, 0.54, 10.6], [2.69, 4.37, 12.16], [2.69, 2.72, 12.16], [1.34, 2.18, 12.93], [1.34, 0.53, 12.93], [1.34, 4.37, 14.48], [1.34, 2.72, 14.48], [2.69, 2.18, 15.26], [2.69, 0.53, 15.26], [2.69, 4.37, 16.81], [2.69, 2.72, 16.81], [1.34, 2.18, 17.59], [1.34, 0.53, 17.59], [1.34, 4.36, 19.13], [1.33, 2.72, 19.15], [0.0, 2.16, 19.94], [0.0, 0.53, 19.9], [2.65, 4.36, 21.5], [2.7, 2.74, 21.44], [1.4, 2.11, 22.24], [1.35, 0.55, 22.19], [2.69, 8.59, 7.77], [2.69, 7.11, 7.55], [1.34, 6.56, 8.18], [1.34, 4.9, 8.25], [1.34, 8.72, 9.87], [1.34, 7.09, 9.84], [2.69, 6.56, 10.59], [2.69, 4.9, 10.6], [2.69, 8.73, 12.16], [2.69, 7.08, 12.16], [1.34, 6.55, 12.93], [1.34, 4.9, 12.93], [1.34, 8.73, 14.48], [1.34, 7.08, 14.48], [2.69, 6.55, 15.26], [2.69, 4.9, 15.26], [2.69, 8.73, 16.81], [2.69, 7.08, 16.81], [1.34, 6.55, 17.59], [1.34, 4.9, 17.59], [1.34, 0.01, 19.14], [1.34, 7.08, 19.16], [0.0, 6.55, 19.91], [8.07, 4.9, 19.89], [2.67, 0.03, 21.49], [2.69, 7.08, 21.48], [1.37, 6.48, 22.13], [1.29, 4.92, 22.2], [5.38, 4.23, 7.77], [5.38, 2.74, 7.55], [4.03, 2.2, 8.18], [4.03, 0.54, 8.25], [4.03, 4.35, 9.87], [4.03, 2.72, 9.84], [5.38, 2.19, 10.59], [5.38, 0.54, 10.6], [5.38, 4.37, 12.16], [5.38, 2.72, 12.16], [4.03, 2.18, 12.93], [4.03, 0.53, 12.93], [4.03, 4.37, 14.48], [4.03, 2.72, 14.48], [5.38, 2.18, 15.26], [5.38, 0.53, 15.26], [5.38, 4.37, 16.81], [5.38, 2.72, 16.81], [4.03, 2.18, 17.59], [4.03, 0.53, 17.59], [4.03, 4.37, 19.14], [4.03, 2.72, 19.13], [2.67, 2.17, 19.86], [2.68, 0.54, 19.88], [5.42, 4.36, 21.5], [5.37, 2.74, 21.43], [4.03, 2.06, 21.89], [4.03, 0.57, 22.12], [5.38, 8.59, 7.77], [5.38, 7.11, 7.55], [4.03, 6.56, 8.18], [4.03, 4.9, 8.25], [4.03, 8.72, 9.87], [4.03, 7.09, 9.84], [5.38, 6.56, 10.59], [5.38, 4.9, 10.6], [5.38, 8.73, 12.16], [5.38, 7.08, 12.16], [4.03, 6.55, 12.93], [4.03, 4.9, 12.93], [4.03, 8.73, 14.48], [4.03, 7.08, 14.48], [5.38, 6.55, 15.26], [5.38, 4.9, 15.26], [5.38, 8.73, 16.81], [5.38, 7.08, 16.81], [4.03, 6.55, 17.59], [4.03, 4.9, 17.59], [4.03, 0.01, 19.13], [4.03, 7.08, 19.15], [2.68, 6.54, 19.87], [2.69, 4.91, 19.92], [5.4, 0.03, 21.49], [5.38, 7.08, 21.48], [4.03, 6.44, 21.93], [4.03, 4.93, 22.26], [8.06, 4.23, 7.77], [8.06, 2.74, 7.55], [6.72, 2.2, 8.18], [6.72, 0.54, 8.25], [6.72, 4.35, 9.87], [6.72, 2.72, 9.84], [8.07, 2.19, 10.59], [8.07, 0.54, 10.6], [8.07, 4.37, 12.16], [8.07, 2.72, 12.16], [6.72, 2.18, 12.93], [6.72, 0.53, 12.93], [6.72, 4.37, 14.48], [6.72, 2.72, 14.48], [8.07, 2.18, 15.26], [8.07, 0.53, 15.26], [8.07, 4.37, 16.81], [8.07, 2.72, 16.81], [6.72, 2.18, 17.59], [6.72, 0.53, 17.59], [6.72, 4.36, 19.13], [6.73, 2.72, 19.15], [5.4, 2.17, 19.86], [5.38, 0.54, 19.89], [8.07, 4.35, 21.42], [8.07, 2.72, 21.56], [6.66, 2.11, 22.24], [6.72, 0.55, 22.19], [8.06, 8.59, 7.77], [8.06, 7.11, 7.55], [6.72, 6.56, 8.18], [6.72, 4.9, 8.25], [6.72, 8.72, 9.87], [6.72, 7.09, 9.84], [8.07, 6.56, 10.59], [8.07, 4.9, 10.6], [8.07, 8.73, 12.16], [8.07, 7.08, 12.16], [6.72, 6.55, 12.93], [6.72, 4.9, 12.93], [6.72, 8.73, 14.48], [6.72, 7.08, 14.48], [8.07, 6.55, 15.26], [8.07, 4.9, 15.26], [8.07, 8.73, 16.81], [8.07, 7.08, 16.81], [6.72, 6.55, 17.59], [6.72, 4.9, 17.59], [6.73, 0.01, 19.14], [6.73, 7.08, 19.16], [5.39, 6.54, 19.87], [5.38, 4.91, 19.92], [0.0, 0.05, 21.51], [8.07, 7.09, 21.56], [6.7, 6.48, 22.13], [6.77, 4.92, 22.2], [2.02, 8.39, 42.78], [4.04, 2.25, 42.85], [4.03, 6.68, 42.32], [2.02, 4.79, 42.32], [4.03, 6.61, 39.68], [2.02, 0.42, 39.58], [2.02, 4.72, 39.56], [4.04, 2.9, 39.33], [2.02, 4.81, 36.78], [4.03, 7.33, 36.54], [4.03, 2.96, 36.54], [2.02, 1.11, 36.29], [4.03, 3.02, 33.77], [2.02, 5.54, 33.53], [2.02, 1.17, 33.52], [4.04, 8.06, 33.28], [2.02, 1.23, 30.76], [4.03, 3.75, 30.51], [4.03, 8.11, 30.51], [2.02, 6.26, 30.27], [4.03, 8.21, 27.8], [1.99, 2.02, 27.52], [2.0, 6.36, 27.46], [4.03, 4.53, 27.27], [2.02, 6.49, 24.69], [0.0, 0.22, 24.62], [8.07, 4.6, 24.28], [1.98, 2.73, 24.37], [6.05, 8.39, 42.78], [0.01, 2.25, 42.85], [8.07, 6.68, 42.32], [6.05, 4.79, 42.32], [8.07, 6.61, 39.68], [6.05, 0.42, 39.58], [6.05, 4.72, 39.56], [0.0, 2.9, 39.33], [6.05, 4.81, 36.78], [0.0, 7.33, 36.54], [0.0, 2.96, 36.54], [6.05, 1.11, 36.29], [0.0, 3.02, 33.77], [6.05, 5.54, 33.53], [6.05, 1.17, 33.52], [0.0, 8.06, 33.28], [6.05, 1.23, 30.76], [0.0, 3.75, 30.51], [0.0, 8.11, 30.51], [6.05, 6.26, 30.27], [8.07, 8.22, 27.79], [6.08, 2.02, 27.52], [6.07, 6.36, 27.46], [0.0, 4.55, 27.18], [6.05, 6.49, 24.69], [4.03, 0.24, 24.72], [4.03, 4.55, 24.53], [6.09, 2.73, 24.37]], "relaxed_positions_A": [[2.69, 4.23, 7.77], [2.69, 2.74, 7.55], [1.34, 2.2, 8.18], [1.34, 0.54, 8.25], [1.34, 4.35, 9.87], [1.34, 2.72, 9.84], [2.69, 2.19, 10.59], [2.69, 0.54, 10.6], [2.69, 4.37, 12.16], [2.69, 2.72, 12.16], [1.34, 2.18, 12.93], [1.34, 0.53, 12.93], [1.34, 4.37, 14.48], [1.34, 2.72, 14.48], [2.69, 2.18, 15.26], [2.69, 0.53, 15.26], [2.69, 4.37, 16.81], [2.69, 2.72, 16.81], [1.34, 2.18, 17.59], [1.34, 0.53, 17.59], [1.35, 4.37, 19.14], [1.33, 2.72, 19.15], [-0.0, 2.17, 19.96], [-0.0, 0.53, 19.91], [2.65, 4.36, 21.53], [2.7, 2.73, 21.44], [1.4, 2.11, 22.26], [1.35, 0.55, 22.19], [2.69, 8.59, 7.77], [2.69, 7.11, 7.55], [1.34, 6.56, 8.18], [1.34, 4.9, 8.25], [1.34, 8.72, 9.87], [1.34, 7.09, 9.84], [2.69, 6.56, 10.59], [2.69, 4.9, 10.6], [2.69, 8.73, 12.16], [2.69, 7.08, 12.16], [1.34, 6.55, 12.93], [1.34, 4.9, 12.93], [1.34, 8.73, 14.48], [1.34, 7.08, 14.48], [2.69, 6.55, 15.26], [2.69, 4.9, 15.26], [2.69, 8.73, 16.81], [2.69, 7.08, 16.81], [1.34, 6.55, 17.59], [1.34, 4.9, 17.59], [1.34, 0.01, 19.15], [1.34, 7.08, 19.15], [-0.0, 6.55, 19.92], [8.07, 4.9, 19.9], [2.67, 0.03, 21.51], [2.69, 7.08, 21.49], [1.37, 6.47, 22.15], [1.29, 4.92, 22.21], [5.38, 4.23, 7.77], [5.38, 2.74, 7.55], [4.03, 2.2, 8.18], [4.03, 0.54, 8.25], [4.03, 4.35, 9.87], [4.03, 2.72, 9.84], [5.38, 2.19, 10.59], [5.38, 0.54, 10.6], [5.38, 4.37, 12.16], [5.38, 2.72, 12.16], [4.03, 2.18, 12.93], [4.03, 0.53, 12.93], [4.03, 4.37, 14.48], [4.03, 2.72, 14.48], [5.38, 2.18, 15.26], [5.38, 0.53, 15.26], [5.38, 4.37, 16.81], [5.38, 2.72, 16.81], [4.03, 2.18, 17.59], [4.03, 0.53, 17.59], [4.03, 4.36, 19.15], [4.03, 2.72, 19.13], [2.67, 2.17, 19.88], [2.68, 0.53, 19.89], [5.41, 4.36, 21.53], [5.37, 2.73, 21.44], [4.03, 2.07, 21.95], [4.03, 0.57, 22.14], [5.38, 8.59, 7.77], [5.38, 7.11, 7.55], [4.03, 6.56, 8.18], [4.03, 4.9, 8.25], [4.03, 8.72, 9.87], [4.03, 7.09, 9.84], [5.38, 6.56, 10.59], [5.38, 4.9, 10.6], [5.38, 8.73, 12.16], [5.38, 7.08, 12.16], [4.03, 6.55, 12.93], [4.03, 4.9, 12.93], [4.03, 8.73, 14.48], [4.03, 7.08, 14.48], [5.38, 6.55, 15.26], [5.38, 4.9, 15.26], [5.38, 8.73, 16.81], [5.38, 7.08, 16.81], [4.03, 6.55, 17.59], [4.03, 4.9, 17.59], [4.03, 0.01, 19.14], [4.03, 7.08, 19.15], [2.68, 6.54, 19.89], [2.69, 4.9, 19.93], [5.4, 0.03, 21.51], [5.37, 7.08, 21.49], [4.03, 6.45, 21.99], [4.03, 4.92, 22.29], [8.06, 4.23, 7.77], [8.06, 2.74, 7.55], [6.72, 2.2, 8.18], [6.72, 0.54, 8.25], [6.72, 4.35, 9.87], [6.72, 2.72, 9.84], [8.07, 2.19, 10.59], [8.07, 0.54, 10.6], [8.07, 4.37, 12.16], [8.07, 2.72, 12.16], [6.72, 2.18, 12.93], [6.72, 0.53, 12.93], [6.72, 4.37, 14.48], [6.72, 2.72, 14.48], [8.07, 2.18, 15.26], [8.07, 0.53, 15.26], [8.07, 4.37, 16.81], [8.07, 2.72, 16.81], [6.72, 2.18, 17.59], [6.72, 0.53, 17.59], [6.72, 4.37, 19.14], [6.73, 2.72, 19.15], [5.39, 2.17, 19.88], [5.38, 0.53, 19.89], [8.07, 4.35, 21.44], [8.07, 2.72, 21.57], [6.66, 2.11, 22.26], [6.72, 0.55, 22.19], [8.06, 8.59, 7.77], [8.06, 7.11, 7.55], [6.72, 6.56, 8.18], [6.72, 4.9, 8.25], [6.72, 8.72, 9.87], [6.72, 7.09, 9.84], [8.07, 6.56, 10.59], [8.07, 4.9, 10.6], [8.07, 8.73, 12.16], [8.07, 7.08, 12.16], [6.72, 6.55, 12.93], [6.72, 4.9, 12.93], [6.72, 8.73, 14.48], [6.72, 7.08, 14.48], [8.07, 6.55, 15.26], [8.07, 4.9, 15.26], [8.07, 8.73, 16.81], [8.07, 7.08, 16.81], [6.72, 6.55, 17.59], [6.72, 4.9, 17.59], [6.73, 0.01, 19.15], [6.73, 7.08, 19.15], [5.39, 6.54, 19.89], [5.38, 4.9, 19.93], [-0.0, 0.05, 21.53], [8.07, 7.09, 21.57], [6.7, 6.47, 22.15], [6.77, 4.92, 22.21], [2.02, 8.39, 42.82], [4.04, 2.25, 42.89], [4.03, 6.68, 42.37], [2.02, 4.79, 42.36], [4.03, 6.61, 39.73], [2.02, 0.43, 39.62], [2.02, 4.72, 39.6], [4.03, 2.9, 39.37], [2.02, 4.82, 36.83], [4.03, 7.33, 36.58], [4.03, 2.97, 36.58], [2.02, 1.12, 36.34], [4.03, 3.03, 33.81], [2.02, 5.54, 33.57], [2.02, 1.17, 33.57], [4.03, 8.06, 33.32], [2.02, 1.23, 30.8], [4.03, 3.75, 30.56], [4.03, 8.12, 30.55], [2.02, 6.27, 30.31], [4.03, 8.19, 27.83], [1.99, 2.01, 27.57], [2.0, 6.36, 27.53], [4.03, 4.53, 27.31], [2.02, 6.48, 24.71], [0.0, 0.22, 24.66], [8.07, 4.59, 24.34], [1.98, 2.73, 24.37], [6.05, 8.39, 42.82], [0.0, 2.25, 42.89], [8.07, 6.68, 42.37], [6.05, 4.79, 42.36], [8.07, 6.61, 39.73], [6.05, 0.43, 39.62], [6.05, 4.72, 39.6], [0.0, 2.9, 39.37], [6.05, 4.82, 36.83], [0.0, 7.33, 36.58], [-0.0, 2.97, 36.58], [6.05, 1.12, 36.34], [-0.0, 3.03, 33.81], [6.05, 5.54, 33.57], [6.05, 1.17, 33.57], [0.0, 8.06, 33.32], [6.05, 1.23, 30.8], [0.0, 3.75, 30.56], [-0.0, 8.12, 30.55], [6.05, 6.27, 30.31], [8.07, 8.21, 27.82], [6.07, 2.01, 27.57], [6.07, 6.36, 27.53], [0.0, 4.54, 27.21], [6.04, 6.48, 24.71], [4.03, 0.24, 24.77], [4.03, 4.55, 24.6], [6.08, 2.73, 24.37]], "largest_force_eV_per_A": 0.018}, "run_times": ["structure search with the learned potential PET-MAD and D3 (224 atoms): 511 s on 16 vCPUs (AMD EPYC).", "r²SCAN+rVV10 potentials and edges of a bulk crystal in our DFT code, 2 runs (4 atoms): 3 to 6 s each on 16 vCPUs (AMD EPYC, Intel Xeon).", "HSE06 band edges of a bulk crystal in our DFT code, 2 runs (4 atoms): 4 to 7 s each on 16 vCPUs (AMD EPYC).", "r²SCAN+rVV10 relaxation of a slab in our DFT code, 3 runs (56 to 224 atoms): 47 to 351 s each on 16 vCPUs (Intel Xeon).", "r²SCAN+rVV10 single point of a slab in our DFT code, 3 runs (56 to 224 atoms): 62 to 971 s each on 16 vCPUs (Intel Xeon)."]}